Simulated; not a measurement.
{"formula": "K2GeO2", "space_group": "P-1", "property": "orbital make-up of the electronic states", "method": {"name": "r²SCAN, with Löwdin's projections of the states", "program": "our DFT code", "known_error": "In our tests on 61 crystals, our DFT code and VASP agreed within 0.05 eV on a centre and 1 point on a share nine times in ten, but another choice of orbitals often changes a share by 10 to 60% of itself, and typically moves a centre by 0.1 eV, or by 0.3 for an early metal's d and 0.7 for a metal's p."}, "notes": ["Our DFT code projects the states on free atoms' orbitals, made orthogonal by Löwdin's method, and our own script averages over energy, so counts and shares are approximate.", "A shell's centre is the mean energy of the middle 80% of its filled states, over all its element's atoms, and its marks are the means around their 10% and 90% points. Its count includes its share of the bonds, so a formally empty shell has one too.", "What a shell has below the lowest energy that is counted, as in the 2s bands of N, O and F, is left out, so its count can be short.", "Energies are from the valence-band top, and states are counted down to −12 eV, or −17 for K 3p and Ge 4s. A shell may have gaps between its marks, so its centre is a mean and needn't be a level. Weight in a distant band can pull a mark far out, and the centre too.", "The shares of the highest filled and the lowest empty state are means over any states that are degenerate with them. Those within 0.3 eV can differ, since a flatter band nearby can outweigh that state.", "The rest of the states lies in shells that aren't named, such as most elements' outer s, or in no orbital, as between the atoms. Most metals' empty p shells aren't projected on, so their neighbours' counts and shares take in part of that weight.", "The remaining notes are on the crystal's structure and ground state.", "The gap in r²SCAN is typically 20 to 30% too narrow, by our tests."], "values": {"filled_shells": {"K 3p": {"electrons_per_atom": 5.9, "centre_eV": -14.07, "lower_mark_eV": -14.4, "upper_mark_eV": -13.8}, "Ge 4s": {"electrons_per_atom": 1.2, "centre_eV": -5.92, "lower_mark_eV": -8.2, "upper_mark_eV": -0.6}, "Ge 4p": {"electrons_per_atom": 1.5, "centre_eV": -3.16, "lower_mark_eV": -5.1, "upper_mark_eV": -0.4}, "O 2p": {"electrons_per_atom": 5.1, "centre_eV": -3.16, "lower_mark_eV": -6.1, "upper_mark_eV": -1.6}}, "shares_within_0.3_eV_of_the_valence_band_top_percent": {"O 2p": 44, "Ge 4p": 29, "Ge 4s": 19, "the rest": 7}, "shares_within_0.3_eV_of_the_conduction_band_bottom_percent": {"Ge 4p": 52, "O 2p": 12, "Ge 4s": 1, "the rest": 35}, "shares_of_the_highest_filled_state_percent": {"O 2p": 44, "Ge 4p": 28, "Ge 4s": 22, "the rest": 6}, "shares_of_the_lowest_empty_state_percent": {"Ge 4p": 49, "O 2p": 13, "the rest": 37}}, "structure": {"cell": {"a": 6.84, "b": 7.122, "c": 9.791, "alpha": 74.93, "beta": 72.36, "gamma": 61.99}, "sites": [["K", "2i", 0.0044, 0.2414, 0.0243], ["K", "2i", 0.025, 0.5316, 0.6802], ["K", "2i", 0.4598, 0.4252, 0.3663], ["K", "2i", 0.486, 0.9588, 0.2943], ["Ge", "2i", 0.0621, 0.0485, 0.6083], ["Ge", "2i", 0.4846, 0.6894, 0.0351], ["O", "2i", 0.1863, 0.8219, 0.4883], ["O", "2i", 0.2161, 0.2063, 0.5175], ["O", "2i", 0.3109, 0.398, 0.8555], ["O", "2i", 0.346, 0.4889, 0.1154]], "relaxed_in": "r²SCAN", "starting_structure": "a guess, made by putting other elements into another crystal's structure, and relaxing or resizing it with learned potentials"}, "ground_state": {"method": "r²SCAN", "program": "our DFT code", "energy_above_hull_meV_per_atom": 51, "magnetic_order": "none"}, "notes_on_the_results": {"notes": ["The highest energy at which K 3p holds most of the states is −13.71 eV, and the next band begins 5.50 eV above that."]}, "run_times": {"this_property": ["Our DFT code, r²SCAN single point with density of states (20 atoms, 60 k-points, 540-point k-mesh for the density of states): 77 s on 16 vCPUs (Intel Xeon)."]}}